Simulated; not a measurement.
{"series": "Core-level shifts of Ta in 4H-SiC", "what_changes": "its site, its partner and the charge", "about": "These values are gathered from the members' own records, and the series may have further members that aren't given here. A pair of members is compared in the methods that have both. The methods disagree on it if two put it in opposite orders, each by more than any stated margin, and it's otherwise too close to tell if one is within that margin. Signs are counted likewise. A percentage is null where the mean size is within the margin. Agreement between methods doesn't show that they're right.", "quantities": [{"quantity": "its Ta 4f shift, against the line of Ta_Si(+1) in the same crystal, in eV", "methods_and_checks": ["Each is a ΔSCF shift in VASP, with a whole core hole, on r²SCAN's structure in a cell of 160 sites, and is positive for a higher binding energy. A small v is a vacancy. This method missed its lab check: r²SCAN's shifts of hosts' atoms were a mean 56% off those measured for the same bonds at surfaces, at interfaces and in films, mostly too large at charged defects and too small at neutral ones, and its shifts of guests were 89% off. That of Si–H in silicon had the wrong sign, and no metal's line was checked. In our test on one pair of gas molecules, the frozen core of this PAW file for Ta made the Ta 4f shift 16% larger than all-electron ΔSCF's in PySCF."], "members": [{"member": "Ta_i(+1)", "note": "The Ta has 6 C at 2.12 to 2.47 Å and 6 Si at 2.26 to 2.65 Å.", "r²SCAN": -2.63, "HSE06": -2.89, "PBEsol": -2.27}, {"member": "Ta_i(+3)", "note": "The Ta has 6 C at 1.93 to 2.64 Å and 5 Si at 2.27 to 2.50 Å.", "r²SCAN": -0.44, "HSE06": -0.54, "PBEsol": -0.28}, {"member": "Ta_i(-1)", "note": "The Ta has 6 C at 2.21 to 2.38 Å and 6 Si at 2.27 to 2.41 Å. With the hole the far atoms feel only part of the charge that they do of a hole in the perfect crystal (59% in PBEsol). So some charge may have fallen towards that hole, or another final state may lie close by, and this shift is less sure.", "r²SCAN": -4.71, "HSE06": -5.06, "PBEsol": -4.12}], "agreement": {"margin": 0.1, "all methods": {"on_each_member's_sign": {"agree": 3, "disagree": 0}, "on_each_pair's_order": {"agree": 3, "disagree": 0}}, "HSE06 against r²SCAN": {"on_each_member's_sign": {"agree": 3, "disagree": 0}, "on_each_pair's_order": {"agree": 3, "disagree": 0}, "mean_difference": -0.237, "mean_absolute_difference_as_percent_of_the_mean_size": 9.1, "mean_absolute_difference_in_changes_between_members_as_percent_of_their_mean_size": 5.9}, "PBEsol against r²SCAN": {"on_each_member's_sign": {"agree": 3, "disagree": 0}, "on_each_pair's_order": {"agree": 3, "disagree": 0}, "mean_difference": 0.37, "mean_absolute_difference_as_percent_of_the_mean_size": 14.3, "mean_absolute_difference_in_changes_between_members_as_percent_of_their_mean_size": 10.1}}}]}